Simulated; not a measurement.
{"formula": "K3NaOsO6", "space_group": "R-3c", "property": "Bader charges", "method": {"name": "r²SCAN, with Bader's analysis of the density", "program": "our DFT code", "known_error": "In our tests on over 100 crystals, our DFT code's and VASP's mean charges of an element differed by 0.01 e in the median, and by about 0.3 e at most, in perchlorates, where our DFT code's match a calculation with all the electrons."}, "notes": ["A Bader charge is not an oxidation state: in a salt it's usually smaller, and in an alloy it also counts how the atoms share the space.", "Our own script averages the atoms' charges, and gives any maximum of the density on a bond between two like atoms of a non-metal or metalloid to those atoms.", "The values leave out spin–orbit coupling.", "The remaining notes are on the crystal's structure and ground state.", "The gap in r²SCAN is typically 20 to 30% too narrow, by our tests."], "values": {"mean_charges_e": {"K": 0.86, "Na": 0.88, "Os": 2.94, "O": -1.07}, "mean_basin_volumes_Å3": {"K": 19.3, "Na": 8.7, "Os": 8.7, "O": 16.3}}, "structure": {"cell": {"a": 10.171, "c": 11.664}, "sites": [["K", "18e", 0.353, 0, 0.25], ["Na", "6a", 0, 0, 0.25], ["Os", "6b", 0, 0, 0], ["O", "36f", 0.016, 0.1554, 0.407]], "relaxed_in": "r²SCAN", "starting_structure": "a guess, made by putting other elements into another crystal's structure, and relaxing or resizing it with learned potentials"}, "ground_state": {"method": "r²SCAN", "program": "our DFT code", "energy_above_hull_meV_per_atom": 0, "magnetic_order": "none"}, "run_times": {"this_property": ["Our DFT code, r²SCAN single point with Bader charges (22 atoms, 128 k-points): 41 s on 4 vCPUs (Intel Xeon)."]}}